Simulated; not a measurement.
{"formula": "HfAg9", "space_group": "C2/m", "property": "Bader charges", "method": {"name": "r²SCAN, with Bader's analysis of the density", "program": "our DFT code", "known_error": "In our tests on over 100 crystals, our DFT code's and VASP's mean charges of an element differed by 0.01 e in the median, and by about 0.3 e at most, in perchlorates, where our DFT code's match a calculation with all the electrons."}, "notes": ["Sites are numbered by element in the order of the structure's list, and are given only where an element's atoms differ by 0.05 e or more.", "A Bader charge is not an oxidation state: in a salt it's usually smaller, and in an alloy it also counts how the atoms share the space.", "Our own script averages the atoms' charges, and gives any maximum of the density on a bond between two like atoms of a non-metal or metalloid to those atoms.", "Electrons between the atoms, as in an electride, count as an atom's unless the density has a maximum there.", "The values leave out spin–orbit coupling."], "values": {"mean_charges_e": {"Hf": 1.65, "Ag": -0.18}, "charges_of_unlike_sites_e": {"Ag1": 0.01, "Ag2": -0.12, "Ag3": -0.02, "Ag4": -0.42, "Ag5": -0.28}, "mean_basin_volumes_Å3": {"Hf": 14.5, "Ag": 17.9}}, "structure": {"cell": {"a": 9.256, "b": 4.045, "c": 9.377, "beta": 90.82}, "sites": [["Hf", "2a", 0, 0, 0], ["Ag", "2d", 0, 0.5, 0.5], ["Ag", "4i", 0.1002, 0, 0.3024], ["Ag", "4i", 0.2011, 0, 0.5997], ["Ag", "4i", 0.299, 0, 0.9003], ["Ag", "4i", 0.4024, 0, 0.2028]], "relaxed_in": "r²SCAN", "starting_structure": "a guess, made by putting other elements into another crystal's structure, and relaxing or resizing it with learned potentials"}, "ground_state": {"method": "r²SCAN", "program": "our DFT code", "energy_above_hull_meV_per_atom": 47, "magnetic_order": "none"}, "run_times": {"this_property": ["Our DFT code, r²SCAN single point with Bader charges (10 atoms, 576 k-points): 20 s on 16 vCPUs (AMD EPYC)."]}}